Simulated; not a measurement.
{"formula": "BaTe3O8", "space_group": "C2/c", "property": "band gap", "method": {"name": "HSE06, without phonons or spin–orbit coupling, but for the values that name the coupling", "program": "dft"}, "notes": ["HSE06's band edges were sought on its k-mesh, at points where the ground state's bands lie at or near their edges, and where its own levels pointed to a narrower gap. So a place that symmetry doesn't fix is usually taken from those bands, and is only rough.", "The change that spin–orbit coupling makes to the gap is from HSE06 made self-consistent with it.", "Coordinates of k are in the reciprocal axes of the conventional cell."], "caution": "The crystal's structure or ground state is in some doubt; see the notes after the results.", "values": {"band_gap_eV": 4.07, "gap_type": "indirect, but nearly direct", "valence_top_at": "near k = (0.93, 0, −0.15)", "conduction_bottom_at": "zone-boundary point k = (1, 0, 0)", "least_direct_gap_eV": 4.09, "least_direct_gap_at": "zone-boundary point k = (1, 0, 0)", "band_gap_with_spin_orbit_eV": 4.04, "least_direct_gap_with_spin_orbit_eV": 4.06}, "structure": {"cell": {"a": 13.281, "b": 6.338, "c": 10.014, "beta": 115.09}, "sites": [["Ba", "4e", 0, 0.4436, 0.25], ["Te", "4a", 0, 0, 0], ["Te", "8f", 0.2076, 0.0958, 0.8578], ["O", "8f", 0.0853, 0.1919, 0.6641], ["O", "8f", 0.0863, 0.2267, 0.1018], ["O", "8f", 0.1039, 0.0648, 0.406], ["O", "8f", 0.1943, 0.3813, 0.907]], "relaxed_in": "r²SCAN", "starting_structure": "a guess, made by putting other elements into another crystal's structure, and relaxing or resizing it with learned potentials"}, "ground_state": {"method": "r²SCAN", "program": "dft", "energy_above_hull_meV_per_atom": 17, "band_gap_eV": 3.24, "band_gap_with_spin_orbit_eV": 3.21, "magnetic_order": "none"}, "notes_on_the_results": {"notes": ["At their nearest, the two edges' k-points lie 0.13 Å⁻¹ apart.", "The remaining notes are on the crystal's structure and ground state.", "Another structure of this formula, one built by analogy in space group P4_2/m, lies 7 meV per atom below the crystal."], "on_the_method": {"known_error": "In our tests on crystals other than halides to which it gave 4 to 6 eV, HSE06 missed 14 measured band gaps by 0.4 eV on average, nearly always too narrow, and 28 edges of absorption by as much, either way."}}, "run_times": {"this_property": ["HSE06 single point with band energies, 2 runs (24 atoms): 27 s (12 k-points, bands at 2 k-points) and 37 s (15 k-points, bands at 7 k-points) on 16 vCPUs (AMD EPYC).", "HSE06+SOC single point with band energies (24 atoms, 12 k-points, bands at 2 k-points): 2.0 min on 32 vCPUs (Intel Xeon).", "Together these used 80 vCPU-minutes."]}}